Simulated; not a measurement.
{"property": "binding of a point defect to a dislocation", "host": "Zr", "host_structure": "hcp", "dislocation": "prismatic ⟨a⟩ edge dislocation", "burgers_vector": "1/3⟨11-20⟩, 3.18 Å long", "line": "[0001]", "glide_plane": "{1-100}", "defect": "S in place of Zr", "series": ["Substitutes for Zr, and its vacancy, at the prismatic ⟨a⟩ edge dislocation in Zr, by defect", "S in place of Zr at the dislocations of Zr, by dislocation", "Substitutional S at the prismatic ⟨a⟩ edge dislocation in hcp elements, by host"], "definition": "The defect's energy in the perfect crystal less that at its best place found at the core, each over the same cell without it, so that a positive value means attraction. The defect is defined by the atoms added and removed, and may take any shape.", "cell": "A periodic cell of 648 atoms, 10.2 Å long along the line, has two straight dislocations of opposite sign. Each lies 25 Å from the nearest other, and the cell was strained to cancel its mean normal stresses across the line, which leaves shear stresses of up to 0.1 GPa. Like dislocations repeat every 43 Å on a glide plane, which makes a split or spread core narrower than a lone one. One dislocation takes the defect.", "method": "Plane-wave PAW DFT in our DFT code, at 0 K, with no vibrations or spin–orbit coupling. Every run has a cutoff of 330 eV (the middle of its fade, and below the program's default for many elements) and Gaussian smearing of 0.25 eV. PBEsol relaxed the structures, at its own lattice. The values in r²SCAN and RPBE are single points on those, scaled to each one's own volume. Each supercell's energy follows our DFT code's search for lower electronic states, magnetic ones included. The reference is a perfect supercell of 256 atoms with the same length along the line. Forces are under 0.02 eV/Å, with the atoms over 13 Å across the line from the defect held, on a 1×1×2 k-mesh that is shifted by a quarter step. Half-shifted meshes of 2×2×6 and 3×3×6 in the two cells, run from the same moments with no new search, change PBEsol's binding by +0.02 eV, which is added to each method's value. They also decide between places within 0.08 eV.", "search": "At the core the learned potential PET-MAD made 47 relaxations, from unlike sites and from random leaps. DFT relaxed 4 structures: the lowest of those and some sites picked for their strain or bonding. The perfect crystal was searched likewise, with 3 in DFT.", "known_errors": "This kind of calculation narrowly missed its check against measurements. r²SCAN gave 9 of 13 bindings within a factor of 1.5 (median error 18%), while H in Al, N in Fe, O in Ta and Ag in Al were 36 to 70% too weak. Differences between like cases had 13 of 16 signs right, but a median error of 53%, where 50% was allowed. That covers only the hosts Al, Fe, Ni, Cu, Ag, Ta and W. In a test with embedded-atom potentials, this cell bound a vacancy 27% more strongly in Mg and 57% more strongly in Zr than a cell over twice as wide. In 5 DFT repeats, a line at least half as long again changed the binding by 0.015 eV (3%) on average. In 11 random cases, a search twice as wide and from another seed changed none by over 0.03 eV (3%). On nine bindings in Al, Cu, Mo and W, eight of them in smaller cells, r²SCAN in VASP differed by 0.012 eV (2%) on average, and by at most 0.035 eV (9%). On 27 in Al, Nb and Ta it differed by 0.029 eV (4%) on average, and most for Fe, whose moments differed too: by 0.12 eV (14%) in Ta, and by 0.23 eV in Nb, where our DFT code found no binding. In 58 tests of r²SCAN, PBEsol and RPBE on small cells, these settings gave forces within 0.5% of those at 600 eV with the default cores.", "binding_energy_eV": {"PBEsol": 1.99, "r²SCAN": 2.64, "RPBE": 2.43}, "agreement": "All find attraction. They span 0.65 eV, or 28% of their mean size.", "by_place": {"about": "PBEsol's binding at each unlike place that it relaxed, on the relaxations' mesh, plus the finer meshes' change of the best place's binding. So the other rows can be 0.1 eV off.", "columns": ["x from the core's middle (Å)", "y", "the clean site's volume (% over the crystal's)", "nearest atoms", "binding (eV)"], "rows": [[1.0, -0.9, -4.2, "6 Zr at 2.50–2.60 Å", 1.99], [1.1, 3.3, 9.0, "6 Zr at 2.45–2.50 Å", 1.54], [18.8, 3.2, 0.0, "7 Zr at 2.71–2.82 Å", 0.07, "between the dislocations"]]}, "structures_in_PBEsol": {"about": "Of the main states. Atoms are given in Å from the guest, with z along the line, and at the core y normal to {1-100}. The crystal's nearest neighbours are 3.17 Å apart. A Löwdin charge depends on its basis, and suits only a comparison of the two places.", "clean_core": {"atoms_unlike_the_crystal's_by_common_neighbour_analysis_in_5.12_ang_of_line": {"other": 16}}, "at_the_core": {"ang_from_the_core's_middle": 1.3, "side": "the extra half-plane's (compressed)", "clean_site's_Voronoi_volume_percent_over_the_crystal's": -4.2, "nearest_atoms": "6 Zr at 2.50–2.60 Å", "ang_off_its_site": 1.05, "host_atoms_that_moved_over_0.3_bonds": 0, "Lowdin_charge_e": -0.06, "moment_added_to_the_cell_muB": 0.0, "atoms": ["S 0.00 0.00 0.00", "Zr 0.06 2.34 0.85", "Zr 0.00 -2.08 -1.38", "Zr -2.37 -0.58 0.87", "Zr 1.50 0.83 -1.95", "Zr 2.39 -0.55 0.85", "Zr -1.53 0.81 -1.94", "Zr -0.01 -2.08 3.19", "Zr 1.55 -3.52 0.85", "Zr -1.54 -3.55 0.86", "Zr 1.43 0.73 3.67", "Zr -1.49 0.70 3.70", "Zr 2.93 -2.22 -1.71", "Zr -2.96 -2.22 -1.68", "Zr -3.27 2.47 0.84", "Zr -1.58 3.56 -1.70", "Zr -0.02 -0.74 -4.21", "Zr 3.39 2.49 0.83", "Zr 1.76 3.57 -1.70", "Zr 4.29 0.62 -1.58", "Zr -4.34 0.63 -1.55"]}, "in_the_perfect_crystal": {"nearest_atoms": "10 Zr at 2.78–3.13 Å", "ang_off_its_site": 0.42, "host_atoms_that_moved_over_0.3_bonds": 0, "Lowdin_charge_e": -0.14, "moment_added_to_the_cell_muB": 0.0, "atoms": ["S 0.00 0.00 0.00", "Zr 1.26 2.47 0.04", "Zr 2.77 -0.14 0.04", "Zr -1.71 -0.99 -1.99", "Zr 0.88 -2.66 0.03", "Zr -1.87 2.09 0.03", "Zr -1.70 -0.98 2.01", "Zr 1.31 -1.02 -2.56", "Zr -0.22 1.65 -2.56", "Zr 1.33 -1.02 2.64", "Zr -0.22 1.67 2.64", "Zr -2.16 -3.20 0.03", "Zr -3.86 -0.28 0.03", "Zr 2.95 1.71 -2.53", "Zr 2.95 1.71 2.61", "Zr -0.38 -3.78 -2.54", "Zr -3.47 1.56 -2.54", "Zr -0.38 -3.77 2.60", "Zr -3.45 1.56 2.60"]}}, "run_times": ["PBEsol relaxation of the host alone in the dipole's cell, with a search for lower electronic states, in our DFT code (648 atoms): 279 s on one H100.", "a search of a defect's sites and shapes, with the learned potential PET-MAD, 2 runs (256 to 648 atoms): 91 to 221 s each on 16 vCPUs (AMD EPYC 9755).", "PBEsol relaxation of the defect in the dipole's cell, with a search for lower electronic states, in our DFT code, 4 runs (648 atoms): 214 to 256 s each on one H100.", "PBEsol single point of the host alone in the dipole's cell, on a finer mesh, in our DFT code (648 atoms): 116 s on one H100.", "PBEsol single point of the defect in the dipole's cell, on a finer mesh, in our DFT code (648 atoms): 111 s on one H100.", "r²SCAN single point of the defect in the dipole's cell, with a search for lower electronic states, in our DFT code (648 atoms): 416 s on one H100.", "r²SCAN single point of the host alone in the dipole's cell, with a search for lower electronic states, in our DFT code (648 atoms): 447 s on one H100.", "RPBE single point of the defect in the dipole's cell, with a search for lower electronic states, in our DFT code (648 atoms): 193 s on one H100.", "RPBE single point of the host alone in the dipole's cell, with a search for lower electronic states, in our DFT code (648 atoms): 210 s on one H100.", "PBEsol relaxation of the host alone in the perfect supercell, with a search for lower electronic states, in our DFT code (256 atoms): 39 s on one H100.", "PBEsol relaxation of the defect in the perfect supercell, with a search for lower electronic states, in our DFT code, 3 runs (256 atoms): 52 to 67 s each on one H100.", "PBEsol single point of the host alone in the perfect supercell, on a finer mesh, in our DFT code (256 atoms): 26 s on one H100.", "PBEsol single point of the defect in the perfect supercell, on a finer mesh, in our DFT code (256 atoms): 33 s on one H100.", "r²SCAN single point of the defect in the perfect supercell, with a search for lower electronic states, in our DFT code (256 atoms): 73 s on one H100.", "r²SCAN single point of the host alone in the perfect supercell, with a search for lower electronic states, in our DFT code (256 atoms): 64 s on one H100.", "RPBE single point of the defect in the perfect supercell, with a search for lower electronic states, in our DFT code (256 atoms): 44 s on one H100.", "RPBE single point of the host alone in the perfect supercell, with a search for lower electronic states, in our DFT code (256 atoms): 40 s on one H100."]}